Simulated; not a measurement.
{"formula": "Li2PaPt2", "space_group": "R-3m", "property": "orbital make-up of the electronic states", "method": {"name": "r²SCAN, with Löwdin's projections of the states", "program": "our DFT code", "known_error": "In our tests on 61 crystals, our DFT code and VASP agreed within 0.05 eV on a centre and 1 point on a share nine times in ten, but another choice of orbitals often changes a share by 10 to 60% of itself, and typically moves a centre by 0.1 eV, or by 0.3 for an early metal's d and 0.7 for a metal's p."}, "notes": ["Our DFT code projects the states on free atoms' orbitals, made orthogonal by Löwdin's method, and our own script averages over energy, so counts and shares are approximate.", "A shell's centre is the mean energy of the middle 80% of its filled states, over all its element's atoms, and its marks are the means around their 10% and 90% points. Its count includes its share of the bonds, so a formally empty shell has one too.", "Energies are from the Fermi level, and states are counted down to −12 eV, or −17 for Pa 6d. A shell may have gaps between its marks, so its centre is a mean and needn't be a level. Weight in a distant band can pull a mark far out, and the centre too.", "In reality the 5f states of Pa are much changed by spin–orbit coupling and by correlation, which are left out, so their figures are only a rough guide.", "Densities of states are of both spins, and are converged to about 5%, except beside narrow peaks and in dips. Those at the Fermi level are averaged over about 0.1 eV, so beside a steep edge they take in its tail.", "The rest of the states lies in shells that aren't named, such as most elements' outer s, or in no orbital, as between the atoms. Most metals' empty p shells aren't projected on, so their neighbours' counts and shares take in part of that weight.", "The d shell of Pa is wide enough to take in part of the neighbours' states, so its weight in the filled states and at the Fermi level can be too high.", "These states are calculated without spin–orbit coupling, which would split Pt 5d.", "The remaining notes are on the crystal's structure and ground state.", "Few compounds of Pa have been made, so a missing competing phase is likelier than usual.", "DFT can miss strong correlation in the 5f bands of protactinium, so the real states at the Fermi level may be quite different."], "structure": {"cell": {"a": 4.039, "c": 18.289}, "sites": [["Li", "6c", 0, 0, 0.1855], ["Pa", "3a", 0, 0, 0], ["Pt", "6c", 0, 0, 0.4227]], "relaxed_in": "r²SCAN", "starting_structure": "a guess, made by putting other elements into another crystal's structure, and relaxing or resizing it with learned potentials"}, "values": {"filled_shells": {"Pa 6d": {"electrons_per_atom": 3.1, "centre_eV": -3.14, "lower_mark_eV": -5.3, "upper_mark_eV": -0.4}, "Pa 5f": {"electrons_per_atom": 1.6, "centre_eV": -1.84, "lower_mark_eV": -4.2, "upper_mark_eV": -0.1}, "Pt 5d": {"electrons_per_atom": 8.9, "centre_eV": -3.94, "lower_mark_eV": -5.0, "upper_mark_eV": -2.9}}, "states_at_the_fermi_level_per_eV_per_atom": 0.66, "mean_states_per_eV_per_atom_in_ranges_from_the_fermi_level": {"−1.5 to 0 eV": 0.37, "−0.3 to 0 eV": 0.65, "0 to 0.3 eV": 0.66, "0 to 1.5 eV": 1.81}, "shares_at_the_fermi_level_percent": {"Pa 5f": 42, "Pa 6d": 27, "Pt 5d": 6, "the rest": 25}, "states_at_the_fermi_level_per_eV_per_atom_of_its_element": {"Pa 6d": 0.88, "Pa 5f": 1.39, "Pt 5d": 0.1}}, "ground_state": {"method": "r²SCAN", "program": "our DFT code", "energy_above_hull_meV_per_atom": 0, "magnetic_order": "none"}, "notes_on_the_results": {"notes": ["Within 1.5 eV of the Fermi level the density of states, per eV and atom and averaged over about 0.1 eV, is highest (3.71) at +1.15 eV. It stays above half of that from +0.83 to +1.33 eV. Within 1.5 eV of the Fermi level it is lowest (0.19) at −1.25 eV."]}, "run_times": {"this_property": ["Our DFT code, r²SCAN single point with density of states (5 atoms, 10×10×10 k-mesh, 19×19×19 k-mesh for the density of states): 15 s on 16 vCPUs (Intel Xeon)."]}}